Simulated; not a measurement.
{"material": "I-42d AgInS₂(110) on P6₃/mmc WS₂(0001)", "family": "junctions of semiconductors and insulators", "design": {"substrate": "WS2", "film": "AgInS2", "fit": 1}, "method": "One abrupt interface between two stoichiometric slabs in vacuum, at 0 K, with the film strained to the substrate. Indices are on the axes of each space group's standard setting. Each crystal was relaxed beforehand in r²SCAN+rVV10 in VASP. The learned potential PET-MAD ranked its faces and endings, and with D3 chose the arrangement, and but for magnetic metals and some other magnets set the film's thinning and inner displacements and each slab's far face, which DFT holds as they are. r²SCAN+rVV10 in our DFT code (PAW, 480 eV, dipole correction) relaxed up to 6 Å on each side of the interface, and the same atoms of each slab alone, for up to three pairs of endings. The values are those of the pair with the highest work of separation less the cost of its two cuts, which is the potential's less what the bare slabs gain in DFT. Band edges are those of the unstrained bulk crystals in HSE06, plus any spin–orbit shift from r²SCAN in VASP, lined up by the atoms' potentials in each slab's middle, and followed to the interface along any field there.", "check_against_measurements": {"summary": "The valence offsets were compared with published measurements on 103 pairs, whatever face was measured, and the conduction offsets on 40, many of them derived from measured gaps. They were 0.91 and 0.93 eV off (root mean square). Half of the valence offsets were within 0.38 eV, but 19 missed by over 1 eV, and the worst by 3.9 eV. Sorted afterwards, those with a face that is said to be made neutral by a partly filled plane, or with a warning of a field, did no better than predicting no change, and those with a gap of over 6 eV were about 1.2 eV off. The work and the dipole are unchecked. About a fifth of the library was added after this comparison: most of its magnets, ordered alloys and semimetals, every crystal of over 24 atoms, and those with Pr, Nd or a noble gas.", "properties": {"valence offset": {"bar": "missed, with a mean error in a change of 0.92 eV, against a bar of 0.35 and 1.76 for predicting no change", "least_change_taken_as_resolved": "0.95 eV"}, "conduction offset": {"bar": "missed, with a mean error in a change of 0.70 eV, against a bar of 0.35 and 1.42 for predicting no change", "least_change_taken_as_resolved": "0.95 eV"}}}, "known_limit": "Our DFT code often warns that a k-mesh, which is shifted off Γ, lacks the crystal's symmetry. For 107 bulk crystals with that warning, the HSE06 gaps were within 0.1 eV of VASP's. Its effect on the slabs is untested.", "warnings": ["Nothing tests how far the two crystals would react in time, or whether this interface could be grown. Other faces, endings or oxygen contents can give very different values."], "substrate": {"formula": "WS2", "space_group": "P6_3/mmc", "lattice_lengths_A": [3.167, 3.167, 12.419], "face": "(0001)", "cells_in_the_ending": 1, "outer_planes_before_relaxing": "S, W at 1.6 Å", "on_the_relaxed_bare_face": "each element's outermost atom lies at a depth of 0.0 Å for S and 1.6 Å for W", "hse06_gap_eV": 1.5, "r2scan_rvv10_gap_without_spin_orbit_coupling_eV": 1.11, "spin_orbit_coupling_included": true, "bare_ionisation_energy_eV": 5.46, "bare_electron_affinity_eV": 3.95}, "film": {"formula": "AgInS2", "space_group": "I-42d", "lattice_lengths_A": [5.877, 5.877, 11.228], "face": "(110)", "cells_in_the_ending": 1, "outer_planes_before_relaxing": "AgInS₂, AgInS₂ at 2.1 Å", "on_the_relaxed_bare_face": "each element's outermost atom lies at a depth of 0.0 Å for S, 1.0 Å for In and 1.0 Å for Ag", "note": "The lattice lengths are the unstrained crystal's, and the bare levels the strained film's.", "hse06_gap_eV": 1.45, "r2scan_rvv10_gap_without_spin_orbit_coupling_eV": 0.78, "spin_orbit_coupling_included": true, "bare_ionisation_energy_eV": 6.34, "bare_electron_affinity_eV": 4.88}, "fit": "2 cells of AgInS₂(110) on 11 of WS₂(0001), with [1-10] along [5-4-10], in 95.6 Å² and 220 atoms; the film is strained by +3.9% and −1.5% in the plane and −1.5% along its normal", "values": {"valence_offset_eV": -0.78, "conduction_offset_eV": -0.83, "work_of_separation_J_per_m2": 0.24, "shortest_distance_across_A": 3.12, "interface_dipole_eV": 0.1, "alignment": "staggered (type II), with the lower conduction edge in AgInS₂ and the higher valence edge in WS₂"}, "standard_errors": {}, "definitions": {"valence_offset_eV": "The film's valence edge less the substrate's.", "conduction_offset_eV": "The film's conduction edge less the substrate's.", "work_of_separation_J_per_m2": "The energy to part the interface into two relaxed slabs, with the film still strained.", "shortest_distance_across_A": "The shortest distance between an atom of the substrate and one of the film.", "interface_dipole_eV": "How far joining raises the film's levels against the substrate's, from where a common vacuum level puts them."}, "search": ["the learned potential PET-MAD, with D3's dispersion, relaxed 32 placings, and has a work of separation of 0.28 J/m² for this one", "WS₂ ends, before relaxing and in one cell of its face, in S, W at 1.6 Å", "AgInS₂ ends, before relaxing and in one cell of its face, in AgInS₂, AgInS₂ at 2.1 Å"], "other_endings": [], "bonding": "shortest distance across 3.12 Å (S–S, the film's atom first); contacts within 1.17 times their covalent radii and 0.7 Å of both atoms' shortest: none", "structure": {"cell_A": [[-1.584, 8.229, 0.0], [-11.086, -2.743, 0.0], [0.0, 0.0, 60.48]], "symbols": "S W S S W S S W S S W S S W S S W S S W S S W S S W S S W S S W S S W S S W S S W S S W S S W S S W S S W S S W S S W S S W S S W S S W S S W S S W S S W S S W S S W S S W S S W S S W S S W S S W S S W S S W S S W S S W S S W S S W S S W S S W S S W S S W S S W S S Ag In S S Ag In S S Ag In S S Ag In S S Ag In S S Ag In S S Ag In S S Ag In S S Ag In S S Ag In S S Ag In S S Ag In S S Ag In S S Ag In S S Ag In S S Ag In S S Ag In S S Ag In S S Ag In S S Ag In S S Ag In S S Ag In S", "substrate_atoms": 132, "positions_from_the_learned_potential_A": [[-7.92, 0.91, 7.35], [-9.5, 1.83, 8.91], [-7.92, 0.91, 10.48], [-9.5, 1.83, 13.53], [-7.92, 0.91, 15.09], [-9.5, 1.83, 16.65], [-7.92, 0.91, 19.74], [-9.5, 1.83, 21.3], [-7.92, 0.91, 22.86], [-9.5, 1.83, 25.91], [-7.91, 0.91, 27.47], [-9.5, 1.81, 29.02], [-9.5, 3.66, 7.35], [-11.09, 4.57, 8.91], [-9.5, 3.66, 10.48], [-11.09, 4.57, 13.53], [-9.5, 3.66, 15.09], [-11.09, 4.57, 16.65], [-9.5, 3.66, 19.74], [-11.09, 4.57, 21.3], [-9.5, 3.66, 22.86], [-11.08, 4.57, 25.92], [-9.5, 3.65, 27.49], [-11.08, 4.57, 29.05], [-4.75, 0.91, 7.35], [-6.34, 1.83, 8.91], [-4.75, 0.91, 10.48], [-6.33, 1.83, 13.53], [-4.75, 0.91, 15.09], [-6.33, 1.83, 16.65], [-4.75, 0.91, 19.74], [-6.33, 1.83, 21.3], [-4.75, 0.91, 22.86], [-6.33, 1.83, 25.92], [-4.75, 0.92, 27.49], [-6.34, 1.83, 29.05], [-6.33, 3.66, 7.35], [-7.92, 4.57, 8.91], [-6.33, 3.66, 10.48], [-7.92, 4.57, 13.53], [-6.33, 3.66, 15.09], [-7.92, 4.57, 16.65], [-6.33, 3.66, 19.74], [-7.92, 4.57, 21.3], [-6.33, 3.66, 22.86], [-7.92, 4.57, 25.92], [-6.33, 3.66, 27.48], [-7.92, 4.58, 29.05], [-7.92, 6.4, 7.35], [-7.92, -0.92, 8.91], [-7.92, 6.4, 10.48], [-7.92, -0.91, 13.53], [-7.92, 6.4, 15.09], [-7.92, -0.91, 16.65], [-7.92, 6.4, 19.74], [-7.92, -0.91, 21.3], [-7.92, 6.4, 22.86], [-7.92, -0.92, 25.91], [-7.92, 6.4, 27.47], [-7.91, -0.91, 29.04], [-1.58, 0.91, 7.35], [-3.17, 1.83, 8.91], [-1.58, 0.91, 10.48], [-3.17, 1.83, 13.53], [-1.58, 0.91, 15.09], [-3.17, 1.83, 16.65], [-1.58, 0.91, 19.74], [-3.17, 1.83, 21.3], [-1.58, 0.91, 22.86], [-3.16, 1.83, 25.92], [-1.58, 0.91, 27.49], [-3.17, 1.85, 29.04], [-3.17, 3.66, 7.35], [-4.75, 4.57, 8.91], [-3.17, 3.66, 10.48], [-4.75, 4.57, 13.53], [-3.17, 3.66, 15.09], [-4.75, 4.57, 16.65], [-3.17, 3.66, 19.74], [-4.75, 4.57, 21.3], [-3.17, 3.66, 22.86], [-4.75, 4.58, 25.91], [-3.17, 3.67, 27.48], [-4.75, 4.58, 29.03], [-4.75, 6.4, 7.35], [-4.75, -0.92, 8.91], [-4.75, 6.4, 10.48], [-4.75, -0.91, 13.53], [-4.75, 6.4, 15.09], [-4.75, -0.91, 16.65], [-4.75, 6.4, 19.74], [-4.75, -0.91, 21.3], [-4.75, 6.4, 22.86], [-4.75, -0.91, 25.91], [-4.75, 6.4, 27.48], [-4.76, -0.92, 29.04], [-9.5, -1.83, 7.35], [-11.09, -0.92, 8.91], [-9.5, -1.83, 10.48], [-11.09, -0.91, 13.53], [-9.5, -1.83, 15.09], [-11.09, -0.91, 16.65], [-9.5, -1.83, 19.74], [-11.09, -0.91, 21.3], [-9.5, -1.83, 22.86], [-11.09, -0.92, 25.92], [-9.5, -1.83, 27.49], [-11.08, -0.92, 29.05], [-11.08, 0.91, 7.35], [-1.58, 4.57, 8.91], [-11.09, 0.91, 10.48], [-1.58, 4.57, 13.53], [-11.09, 0.91, 15.09], [-1.58, 4.57, 16.65], [-11.09, 0.91, 19.74], [-1.58, 4.57, 21.3], [-11.09, 0.91, 22.86], [-1.58, 4.57, 25.91], [-11.09, 0.91, 27.48], [-1.58, 4.57, 29.05], [-1.58, 6.4, 7.35], [-3.17, 7.31, 8.91], [-1.58, 6.4, 10.48], [-3.17, 7.31, 13.53], [-1.58, 6.4, 15.09], [-3.17, 7.31, 16.65], [-1.58, 6.4, 19.74], [-3.17, 7.31, 21.3], [-1.58, 6.4, 22.86], [-3.16, 7.32, 25.92], [-1.58, 6.4, 27.48], [-3.16, 7.31, 29.04], [-3.22, -0.05, 53.13], [-2.58, 2.06, 52.1], [-8.25, 1.01, 52.09], [-4.03, 4.17, 52.61], [-6.3, 1.39, 50.65], [-4.3, -0.31, 50.87], [-5.47, 3.73, 50.67], [-0.78, 2.84, 50.55], [-4.06, 4.12, 48.64], [-7.83, 0.96, 48.62], [-2.24, 2.45, 48.58], [-3.21, 0.14, 48.57], [-0.85, 2.88, 46.58], [-5.44, 3.75, 46.54], [-4.63, -0.31, 46.57], [-6.41, 1.41, 46.51], [-3.25, 0.04, 44.55], [-2.28, 2.38, 44.51], [-7.8, 1.06, 44.48], [-4.02, 4.26, 44.47], [-6.4, 1.51, 42.49], [-4.65, -0.37, 42.44], [-5.43, 3.81, 42.48], [-0.87, 2.78, 42.41], [-4.04, 4.15, 40.45], [-7.82, 1.01, 40.42], [-2.26, 2.43, 40.38], [-3.23, 0.14, 40.37], [-0.85, 2.88, 38.39], [-5.44, 3.75, 38.35], [-4.63, -0.31, 38.38], [-6.41, 1.41, 38.32], [-3.25, 0.03, 36.34], [-2.29, 2.38, 36.32], [-7.78, 1.05, 36.29], [-4.04, 4.27, 36.28], [-6.32, 1.51, 34.34], [-4.36, -0.21, 34.04], [-5.5, 3.86, 34.3], [-0.86, 2.93, 34.23], [-4.13, 4.06, 32.26], [-3.45, 6.4, 32.73], [-2.63, 2.18, 32.7], [-3.2, 0.06, 31.86], [-9.55, 2.7, 53.13], [-8.92, 4.8, 52.1], [-3.5, 6.49, 52.09], [-8.78, -1.32, 52.61], [-1.55, 6.88, 50.65], [-10.63, 2.43, 50.87], [-10.22, -1.75, 50.67], [-7.12, 5.58, 50.55], [-8.81, -1.36, 48.64], [-3.08, 6.45, 48.62], [-8.58, 5.2, 48.58], [-9.54, 2.89, 48.57], [-7.19, 5.63, 46.58], [-10.19, -1.74, 46.54], [-10.97, 2.43, 46.57], [-1.66, 6.89, 46.51], [-9.58, 2.78, 44.55], [-8.61, 5.12, 44.51], [-3.05, 6.55, 44.48], [-8.77, -1.23, 44.47], [-1.65, 7.0, 42.49], [-10.98, 2.37, 42.44], [-10.18, -1.68, 42.48], [-7.21, 5.52, 42.41], [-8.79, -1.34, 40.45], [-3.07, 6.49, 40.42], [-8.59, 5.18, 40.38], [-9.57, 2.89, 40.37], [-7.19, 5.63, 38.39], [-10.19, -1.74, 38.35], [-10.97, 2.43, 38.38], [-1.66, 6.89, 38.32], [-9.57, 2.77, 36.35], [-8.61, 5.11, 36.31], [-3.04, 6.55, 36.29], [-8.78, -1.23, 36.28], [-1.59, 7.02, 34.34], [-10.72, 2.56, 34.08], [-10.25, -1.6, 34.31], [-7.18, 5.68, 34.22], [-8.91, -1.33, 32.25], [-8.23, 1.03, 32.75], [-8.98, 5.04, 32.68], [-9.59, 2.9, 31.9]], "relaxed_positions_A": [[-7.92, 0.91, 7.35], [-9.5, 1.83, 8.91], [-7.92, 0.91, 10.48], [-9.5, 1.83, 13.53], [-7.92, 0.91, 15.09], [-9.5, 1.83, 16.65], [-7.92, 0.91, 19.74], [-9.5, 1.83, 21.3], [-7.92, 0.91, 22.86], [-9.5, 1.83, 25.92], [-7.91, 0.91, 27.48], [-9.5, 1.81, 29.03], [-9.5, 3.66, 7.35], [-11.09, 4.57, 8.91], [-9.5, 3.66, 10.48], [-11.09, 4.57, 13.53], [-9.5, 3.66, 15.09], [-11.09, 4.57, 16.65], [-9.5, 3.66, 19.74], [-11.09, 4.57, 21.3], [-9.5, 3.66, 22.86], [-11.08, 4.57, 25.93], [-9.5, 3.65, 27.5], [-11.08, 4.57, 29.06], [-4.75, 0.91, 7.35], [-6.34, 1.83, 8.91], [-4.75, 0.91, 10.48], [-6.33, 1.83, 13.53], [-4.75, 0.91, 15.09], [-6.33, 1.83, 16.65], [-4.75, 0.91, 19.74], [-6.33, 1.83, 21.3], [-4.75, 0.91, 22.86], [-6.33, 1.83, 25.93], [-4.75, 0.92, 27.5], [-6.34, 1.83, 29.06], [-6.33, 3.66, 7.35], [-7.92, 4.57, 8.91], [-6.33, 3.66, 10.48], [-7.92, 4.57, 13.53], [-6.33, 3.66, 15.09], [-7.92, 4.57, 16.65], [-6.33, 3.66, 19.74], [-7.92, 4.57, 21.3], [-6.33, 3.66, 22.86], [-7.92, 4.57, 25.93], [-6.33, 3.66, 27.49], [-7.92, 4.58, 29.06], [-7.92, 6.4, 7.35], [-7.92, -0.92, 8.91], [-7.92, 6.4, 10.48], [-7.92, -0.91, 13.53], [-7.92, 6.4, 15.09], [-7.92, -0.91, 16.65], [-7.92, 6.4, 19.74], [-7.92, -0.91, 21.3], [-7.92, 6.4, 22.86], [-7.92, -0.92, 25.92], [-7.92, 6.4, 27.48], [-7.91, -0.91, 29.04], [-1.58, 0.91, 7.35], [-3.17, 1.83, 8.91], [-1.58, 0.91, 10.48], [-3.17, 1.83, 13.53], [-1.58, 0.91, 15.09], [-3.17, 1.83, 16.65], [-1.58, 0.91, 19.74], [-3.17, 1.83, 21.3], [-1.58, 0.91, 22.86], [-3.17, 1.83, 25.93], [-1.58, 0.92, 27.5], [-3.17, 1.85, 29.05], [-3.17, 3.66, 7.35], [-4.75, 4.57, 8.91], [-3.17, 3.66, 10.48], [-4.75, 4.57, 13.53], [-3.17, 3.66, 15.09], [-4.75, 4.57, 16.65], [-3.17, 3.66, 19.74], [-4.75, 4.57, 21.3], [-3.17, 3.66, 22.86], [-4.75, 4.58, 25.92], [-3.17, 3.67, 27.48], [-4.75, 4.58, 29.04], [-4.75, 6.4, 7.35], [-4.75, -0.92, 8.91], [-4.75, 6.4, 10.48], [-4.75, -0.91, 13.53], [-4.75, 6.4, 15.09], [-4.75, -0.91, 16.65], [-4.75, 6.4, 19.74], [-4.75, -0.91, 21.3], [-4.75, 6.4, 22.86], [-4.75, -0.91, 25.92], [-4.75, 6.41, 27.49], [-4.75, -0.92, 29.05], [-9.5, -1.83, 7.35], [-11.09, -0.92, 8.91], [-9.5, -1.83, 10.48], [-11.09, -0.91, 13.53], [-9.5, -1.83, 15.09], [-11.09, -0.91, 16.65], [-9.5, -1.83, 19.74], [-11.09, -0.91, 21.3], [-9.5, -1.83, 22.86], [-11.09, -0.92, 25.93], [-9.5, -1.83, 27.5], [-11.08, -0.91, 29.06], [-11.08, 0.91, 7.35], [-1.58, 4.57, 8.91], [-11.09, 0.91, 10.48], [-1.58, 4.57, 13.53], [-11.09, 0.91, 15.09], [-1.58, 4.57, 16.65], [-11.09, 0.91, 19.74], [-1.58, 4.57, 21.3], [-11.09, 0.91, 22.86], [-1.58, 4.58, 25.93], [-11.09, 0.91, 27.48], [-1.58, 4.57, 29.06], [-1.58, 6.4, 7.35], [-3.17, 7.31, 8.91], [-1.58, 6.4, 10.48], [-3.17, 7.31, 13.53], [-1.58, 6.4, 15.09], [-3.17, 7.31, 16.65], [-1.58, 6.4, 19.74], [-3.17, 7.31, 21.3], [-1.58, 6.4, 22.86], [-3.16, 7.32, 25.93], [-1.58, 6.4, 27.49], [-3.16, 7.31, 29.06], [-3.22, -0.04, 53.16], [-2.58, 2.06, 52.13], [-8.25, 1.01, 52.12], [-4.03, 4.17, 52.64], [-6.3, 1.39, 50.68], [-4.3, -0.31, 50.9], [-5.47, 3.73, 50.7], [-0.78, 2.84, 50.58], [-4.06, 4.13, 48.67], [-7.83, 0.96, 48.65], [-2.24, 2.45, 48.61], [-3.21, 0.15, 48.6], [-0.85, 2.88, 46.61], [-5.44, 3.75, 46.57], [-4.63, -0.31, 46.6], [-6.41, 1.41, 46.54], [-3.24, 0.04, 44.58], [-2.27, 2.38, 44.54], [-7.8, 1.06, 44.51], [-4.02, 4.26, 44.5], [-6.4, 1.51, 42.52], [-4.64, -0.37, 42.47], [-5.42, 3.81, 42.51], [-0.87, 2.78, 42.44], [-4.04, 4.15, 40.48], [-7.82, 1.01, 40.45], [-2.26, 2.44, 40.41], [-3.23, 0.14, 40.4], [-0.85, 2.88, 38.42], [-5.44, 3.75, 38.38], [-4.63, -0.31, 38.41], [-6.41, 1.41, 38.35], [-3.25, 0.03, 36.37], [-2.29, 2.37, 36.35], [-7.79, 1.05, 36.32], [-4.03, 4.27, 36.31], [-6.34, 1.51, 34.36], [-4.4, -0.23, 34.07], [-5.49, 3.85, 34.33], [-0.85, 2.92, 34.28], [-4.12, 4.07, 32.29], [-3.45, 6.42, 32.73], [-2.62, 2.19, 32.74], [-3.22, 0.07, 31.92], [-9.55, 2.7, 53.16], [-8.92, 4.81, 52.13], [-3.5, 6.5, 52.12], [-8.78, -1.32, 52.64], [-1.55, 6.88, 50.68], [-10.63, 2.43, 50.9], [-10.22, -1.75, 50.7], [-7.11, 5.58, 50.58], [-8.81, -1.36, 48.67], [-3.08, 6.45, 48.65], [-8.58, 5.2, 48.61], [-9.54, 2.89, 48.6], [-7.19, 5.63, 46.61], [-10.19, -1.74, 46.57], [-10.97, 2.44, 46.6], [-1.66, 6.89, 46.54], [-9.58, 2.78, 44.58], [-8.61, 5.12, 44.54], [-3.05, 6.55, 44.51], [-8.77, -1.23, 44.5], [-1.64, 7.0, 42.52], [-10.98, 2.38, 42.47], [-10.17, -1.68, 42.51], [-7.2, 5.52, 42.44], [-8.79, -1.33, 40.48], [-3.06, 6.49, 40.45], [-8.59, 5.18, 40.41], [-9.56, 2.89, 40.4], [-7.19, 5.63, 38.42], [-10.19, -1.74, 38.38], [-10.97, 2.44, 38.41], [-1.66, 6.89, 38.35], [-9.58, 2.76, 36.37], [-8.61, 5.11, 36.34], [-3.04, 6.55, 36.32], [-8.78, -1.23, 36.31], [-1.59, 7.01, 34.36], [-10.76, 2.51, 34.09], [-10.24, -1.62, 34.33], [-7.16, 5.67, 34.27], [-8.89, -1.33, 32.28], [-8.23, 1.03, 32.74], [-8.96, 5.04, 32.75], [-9.59, 2.92, 31.95]], "largest_force_eV_per_A": 0.025}, "run_times": ["structure search with the learned potential PET-MAD and D3 (220 atoms): 270 s on 16 vCPUs (Intel Xeon).", "r²SCAN+rVV10 potentials and edges of a bulk crystal in our DFT code, 2 runs (6 to 8 atoms): 7 s each on 16 vCPUs (AMD EPYC).", "HSE06 band edges of a bulk crystal in our DFT code, 2 runs (6 to 8 atoms): 10 to 20 s each on 16 vCPUs (AMD EPYC).", "r²SCAN+rVV10 relaxation of a slab in our DFT code, 3 runs (88 to 220 atoms): 70 to 727 s each on 16 vCPUs (Intel Xeon).", "r²SCAN+rVV10 single point of a slab in our DFT code (220 atoms): 157 s on 60 vCPUs (Intel Xeon).", "r²SCAN+rVV10 single point of a slab in our DFT code, 2 runs (88 to 132 atoms): 74 to 99 s each on 16 vCPUs (Intel Xeon)."]}